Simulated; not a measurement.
{"reaction": "RuH2F3 + H2 → RuH3F2 + HF", "what": "Hydrogenolysis in the gas: one H of H2 takes the place of F on Ru, and that leaves with the other.", "about": "One reaction of two uncharged molecules in the gas. The first is a precursor for atomic layer or chemical vapour deposition, a fragment of one or the product of its earlier exchanges, and the other a co-reactant, etchant, by-product or radical that it may meet. Such reactions run where doses overlap, and are only analogues of those on a surface. The reaction was listed by rule, so the same pair may react faster in another way, and its molecules may never have been made. Each is taken as a monomer, though some, such as BH3 and many of Al's, dimerise. Formulas show which atoms are joined, and no multiple bonds.", "method": {"program": "PySCF 2.15.1, in Gaussian basis sets with density fitting. Elements beyond Kr have scalar-relativistic core potentials, and lighter ones no relativity.", "search": "The learned potential OrbMol-v2 searched each molecule's shapes, conformers and spins. It sought the path from random guesses with the bonds half made, and by drawing the free molecules together, and followed each saddle down on both sides. Isomers of one complex are taken to interconvert freely.", "structures": "The lowest few forms of each molecule and the lowest path's saddles were relaxed in ωB97X-D3(BJ), in def2-TZVP with def2-SVP on C and H. So were that path's intermediates, and the reactants' complex and the deepest one where the potential binds them by over 34 kJ/mol, in one whole spin. That functional also gave the harmonic vibrations (by finite differences), the dipoles, the Mayer bond orders and the Hirshfeld charges, whose free atoms are spherical, spin-restricted Hartree–Fock ones.", "energies": "Single points on those structures in def2-TZVPD, with no counterpoise correction. ωB97M-V is the main method, and each molecule has the spin that is lowest in it. Open shells are unrestricted, and so is a singlet saddle, pair's complex or molecule with a partly filled d shell, where ωB97X-D3(BJ) finds that lower. Those states were tested for stability only in that functional, from which the others start. The d⁰ molecules of Cr, Ru and Os were tested too, unless a doubt says otherwise, but are taken as open shells only where all four functionals prefer that by 8 kJ/mol or more, since exact exchange favours it. Other singlet molecules are restricted and untested. r²SCAN has no exact exchange, and usually puts barriers too low. Spin–orbit coupling is left out, but for the levels of free O, OH and halogen atoms, which are from separate first-order PBE0 runs in our DFT code.", "CCSD(T)": "On restricted Hartree–Fock orbitals with a frozen core, in def2-TZVPP, plus MP2's change on going to def2-QZVPP. It isn't extrapolated to a complete basis. Transition metals' outer s and p shells, and the d shells of Ga to Br and In to I, are correlated in these valence bases with no counterpoise correction, which overbinds their saddles and complexes (by up to 26 kJ/mol, or 39%, in a few tests in MP2).", "thermal_terms": "Ideal gases at 1 bar, of rigid rotors with unscaled harmonic vibrations, each in one conformer. The entropy of modes under about 100 cm⁻¹ is damped by Grimme's formula. All the methods share these terms."}, "known_errors": ["Against measurements on small molecules, ωB97M-V missed three of our five marks. Its reaction enthalpies are off by 7 kJ/mol on average (8%) in 27 cases with no transition metal, which passed, and by 20 (24%) in 14 with one, which missed. Its 16 rates of abstraction are off threefold on average, which passed. Its 12 other rates are off twentyfold, and their changes between like cases by 106%, which missed. The worst are its only two of transition metals: Ti(NMe2)4 with NH3 is ten million times too slow, for no known reason, and Fe(CO)4 with H2, which changes spin, 20,000 times too fast. Its 20 activation energies are off by 7 kJ/mol (42%), which missed. In that order CCSD(T), which lacks that Ti case, is off by 6%, 16%, elevenfold, eightfold and 21%. Four more cases have no calculated rate. Nearly all the rates are of silanes and germanes, and none is of Mo, W, Ru, Rh or Ir, nor of an exchange between centres, a silylation, an addition to an oxo or a transfer of O.", "In 47 random cases with a rate, most of them small, a separate search from other random starts gave one over ten times higher in 1 (2%), by 300,000 times, and over ten times lower in 2.", "DFT refines only the potential's lowest saddle for a stage, unless that fails. "], "caution": "Some of these results are doubtful; see the notes after them.", "molecules": {"RuH2F3": {"spin": "doublet", "reacting_bonds": ["Ru–F 1.80 Å, order 0.85"], "charges_e": ["Ru +0.71"], "dipole_D": 0.96, "symmetry_number": 1}, "H2": {"spin": "singlet", "reacting_bonds": ["H–H 0.76 Å, order 1.00"], "dipole_D": 0.0, "symmetry_number": 2}, "RuH3F2": {"spin": "doublet", "reacting_bonds": ["Ru–H 1.57 Å, order 0.68"], "charges_e": ["Ru +0.59"], "dipole_D": 1.13, "symmetry_number": 1}, "HF": {"spin": "singlet", "reacting_bonds": ["H–F 0.93 Å, order 0.97"], "dipole_D": 1.9, "symmetry_number": 1}}, "reaction_enthalpy_at_298_K_kJ_mol": {"ωB97M-V": -149.8, "PW6B95-D3(BJ)": -136.5, "PBE0-D3(BJ)": -143.3, "r²SCAN-D4": -104.1, "CCSD(T)": -149.6, "range": "45.7 kJ/mol, 33% of their mean size", "signs": "agree"}, "of_which_zero_point_kJ_mol": 7.2, "reaction_entropy_at_298_K_J_mol_K": 27.6, "ωB97M-V_reaction_free_energy_at_1_bar_kJ_mol": {"100 °C": -160.2, "200 °C": -163.1, "300 °C": -165.9, "400 °C": -168.7}, "paths": [{"whole_spin": "doublet", "tries": 240, "path": "None was found, which doesn't show that the reaction is slow."}], "doubts": ["Some of these results are doubtful; see the notes after them."], "notes_on_the_results": {"caution": ["No quartet minimum was found for RuH2F3. In ωB97X-D3(BJ) every such start rearranged, the best to a form at least 186 kJ/mol lower, in which a new F–H bond has formed and a ligand has left the Ru. So the values below are for a high-lying doublet, and not for what would really be there."], "doubts": ["In ωB97X-D3(BJ) RuH2F3 has a quartet form at least 186 kJ/mol lower, in which a new F–H bond has formed and a ligand has left the Ru, so it may not last."]}, "run_times": ["search over shapes, conformers and spins, with the learned potential OrbMol-v2, 4 runs (2 to 6 atoms): 12 to 25 s each on 4 vCPUs (AMD EPYC, Intel Xeon).", "ωB97X-D3(BJ) relaxations and vibrations, and single points in four functionals, in PySCF, 2 runs (6 atoms): 609 to 3,064 s each on 16 vCPUs (AMD EPYC, Intel Xeon).", "ωB97X-D3(BJ) relaxations and vibrations, and single points in four functionals, in PySCF, 2 runs (2 atoms): 8 to 10 s each on 4 vCPUs (AMD EPYC).", "search for a reaction's path, with the learned potential OrbMol-v2, 2 runs (8 atoms): 183 to 301 s each on 16 vCPUs (AMD EPYC).", "ωB97X-D3(BJ) relaxation of a complex, in PySCF (8 atoms): 289 s on 8 vCPUs (AMD EPYC).", "CCSD(T) in a triple-zeta basis, and MP2 in that and a quadruple-zeta one, in PySCF, 2 runs (6 atoms): 357 to 1,291 s each on 8 vCPUs (AMD EPYC).", "CCSD(T) in a triple-zeta basis, and MP2 in that and a quadruple-zeta one, in PySCF, 2 runs (2 atoms): 4 s each on 4 vCPUs (AMD EPYC)."]}